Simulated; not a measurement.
{"film": "amorphous InGaZnO₄ (cooled at 270 K/ps)", "defect": "an oxygen vacancy", "series": "Oxygen vacancies in amorphous InGaZnO₄ (cooled at 270 K/ps), from site to site", "method": "Plane-wave PAW DFT in our DFT code, at the one k-point (¼, ¼, ¼) and at the film's own fixed lattice. r²SCAN found the structures, with the middle of a smooth cutoff at 330 eV in the searches and then at 540 eV. HSE06, DD-PBE0 and HISS are single points at those structures, at 510 eV. DD-PBE0 has 1/ε∞ = 0.279 of exact exchange, by the film's calculated ε∞, and HISS is a double range-separated hybrid. An even number of electrons was relaxed without spin, and then tested for a lower magnetic state in r²SCAN, but in the hybrids only at saddles with a narrow gap. \"HSE06, relaxed\" is no single point, but has each structure converged again in HSE06. At each charge DFT relaxed starting structures about the site, and for a full shell that stayed there a learned potential proposed more. The lowest form at the site was taken, which needn't be the lowest in the cell. Where hops were searched, it then settled, step by step, into any lower minimum that it reaches with its electrons kept, either over less than 0.2 eV or, if that minimum is no hop away, by a way no higher than its lowest hop. Values are for the settled form unless they say otherwise. A vacancy lies at that O site of the perfect film which is left over when all O are matched to those by the least movement, so it can move while trapped electrons stay on some of the same metals. An ionised one often settles at another site, and its main level then includes that move. Annealing, which wasn't done, would let an ionised one find lower sites and the glass close up further about it, and so raise its levels. A hop moves an O or H by over 1.5 Å to another site, or changes what an H is bonded to. It keeps any trapped electrons at every minimum and saddle on its way, and in r²SCAN has a barrier back of at least 0.15 eV. Its barrier is r²SCAN's highest saddle over the start, with no zero-point energy or correction for images. Where it has several, those within 0.1 eV of that one were tested too, and some lower ones, as where its prefactor is large. Its rate adds the waiting time over any of them that lengthens the wait by a quarter or more in some method. An untested one may still be the slowest. A rate is along that one way, and counts no time in any minimum but the start. A hop's end may fall further. A single hop may be undone, so these aren't the activation energies of diffusion. Climbing-image nudged elastic bands (NEBs) ran towards the likeliest neighbouring minima. A saddle was sought at each hump, and any that converged was relaxed down both sides, until saddles, or NEBs with no hump, joined the two ends, or a few rounds had run. The lowest hops found are given, with each sort of end in turn. Rates are from harmonic transition-state theory with quantum modes and no thermal expansion, times Skodje and Truhlar's tunnelling factor for a parabolic barrier. A prefactor is one saddle's rate divided by exp(−barrier/kT), so it includes the zero-point energy, which the barrier leaves out. Every method's rate has r²SCAN's prefactor, in which any other mode within 15 cm⁻¹ of zero counts as 15. The modes are the whole cell's, at the lower cutoff. Structures and charges are r²SCAN's. In, Ga and Zn count as bonded to O within 2.65, 2.35 and 2.5 Å, and to H within 2.45, 2.2 and 2.25. A bond to O is broken or made if it passes that by 0.15 Å on both sides. Coordinates are in Å from the O, the vacant site, the H or the middle of two H.", "film's_making": "The film is modelled by 8 cubic, periodic and stoichiometric cells of 168 atoms, with no surface and no hydrogen of their own. A learned potential cooled each from a melt, at 270 K/ps from 1,900 to 700 K, at no pressure. r²SCAN relaxed the cells to zero pressure, though a cube keeps a shear stress of about 1 GPa, and aged them: it put a vacancy (neutral, and +2) or a proton at each O, or a hydride beside each metal atom, relaxed, undid that and relaxed again, and kept any form that was over 0.04 eV lower with no O–O or metal–metal bond. A wider search can still find lower ones. A sputtered or ALD film isn't made so, and its structure may differ.", "known_errors": "At 34 sites r²SCAN's search was repeated with twice the effort and another seed. Of their 50 lowest barriers, 37 stayed within 0.05 eV. The rest moved by a median of 24%, and three several-fold, mostly as the defect began in another form. At the full cutoff and with opposite finite differences, 12 hops' r²SCAN prefactors moved by 0.08 of a decade (root mean square; 20%), but the harmonic approximation itself wasn't tested. Converged again in cells eight times as large, in r²SCAN at the lower cutoff, 61 barriers moved by 0.10 eV (root mean square; 12% of their mean), and most where the defect rearranges the film widely. Nine more had saddles whose filled level lay over r²SCAN's conduction edge or within 0.3 eV of it, and at least four of those ionised. Even with their electrons kept at the defect, the nine fell by 25% on average (17% in HSE06 at those structures), and two by over 75%. At the same structures, 31 r²SCAN barriers differed in VASP by 0.05 eV (root mean square; 6%). Against the RPA at the same structures, 36 barriers of defects with H were on average 12% lower in r²SCAN, and 7 to 8% in HSE06 and DD-PBE0, while HISS's scattered by 12%. For 24 of bare vacancies, the root mean square difference was 5% in HSE06 and DD-PBE0, 10% in r²SCAN and 14% in HISS. ", "lab_check": "We found no measured barrier or rate that is known to be this defect's, so these values are unchecked. Models of films' anneals and transistors' drift that were built on like calculations have missed their tests against measurements.", "cell": {"atoms": "In24 Ga24 Zn24 O96", "side_Å": 12.91, "film's_density_g/cm³": 5.75}, "site": "cell 5, site 122 (InGa2Zn), an O that was chosen at random, apart from its cell's others, but its defect then led to a lower form of the cell, in which it needn't be a typical one", "charges": [{"charge": "+2", "start": {"vacant_O_site_in_the_perfect_film": {"its_metals_(and_how_many_O_each_has)": "Ga at 1.85 Å (5 O), Ga at 1.92 Å (5 O), In at 2.16 Å (5 O), Zn at 2.39 Å (5 O)", "Bader_charge_e": -1.32, "electron's_potential_energy_over_the_mean_at_O_eV": 0.17}}, "search": "12 relaxations at neighbouring places, 14 NEBs and 18 saddles", "hops": [{"hop": "the vacancy moves", "saddles_on_the_way": 2, "film's_change": {"furthest_move": "O by 2.12 Å", "move_over_0.5_Å": "5 O and 1 Ga", "bonds_broken": "1 In–O and 1 Ga–O", "bonds_made": "2 In–O and 2 Ga–O"}, "saddle": {"its_unstable_mode_moves_most": "Ga", "moving_O's_metals": "Ga at 1.88 Å (4 O), Zn at 1.98 Å (4 O), Zn at 2.06 Å (4 O)", "atoms_within_3.5_Å_of_the_moving_O_xyz": "O 0.00 0.00 0.00; Ga 1.34 0.05 -1.32; Zn -1.73 0.96 -0.12; Zn 0.27 -2.00 0.42; Ga 0.90 0.32 2.22; O 1.64 -1.79 -1.21; O 1.93 1.71 -0.93; O 1.19 -1.43 2.03; O -2.90 -0.60 -0.54; O -1.19 2.60 -1.15; O -0.15 1.70 2.72; O 2.35 1.49 1.90; O -1.14 -3.20 0.59", "imaginary_wavenumber_cm⁻¹": 119}, "end": {"metals_about_the_emptied_site": "Ga2Zn2"}, "end_over_the_start_eV": {"r²SCAN": -1.3, "HSE06": -1.35, "DD-PBE0": -1.38, "HISS": -1.49, "HSE06, relaxed": -1.37}, "barrier_eV": {"r²SCAN": 0.38, "HSE06": 0.38, "DD-PBE0": 0.37, "HISS": 0.37, "HSE06, relaxed": 0.39}, "barrier's_range_across_methods": {"eV": 0.01, "percent_of_their_mean": 4}, "zero-point_change_eV": 0.01, "rates": {"100 °C": {"prefactor_THz": 3.1, "log10_of_the_rate_per_second": {"r²SCAN": 7.3, "HSE06": 7.4, "DD-PBE0": 7.4, "HISS": 7.5, "HSE06, relaxed": 7.3}, "range_in_decades": 0.2}, "250 °C": {"prefactor_THz": 3.4, "log10_of_the_rate_per_second": {"r²SCAN": 8.8, "HSE06": 8.9, "DD-PBE0": 8.9, "HISS": 8.9, "HSE06, relaxed": 8.8}, "range_in_decades": 0.1}, "400 °C": {"prefactor_THz": 3.6, "log10_of_the_rate_per_second": {"r²SCAN": 9.7, "HSE06": 9.7, "DD-PBE0": 9.8, "HISS": 9.8, "HSE06, relaxed": 9.7}, "range_in_decades": 0.1}}}, {"hop": "the vacancy moves", "saddles_on_the_way": 1, "film's_change": {"furthest_move": "O by 1.52 Å", "move_over_0.5_Å": "1 O", "bonds_broken": "1 Zn–O", "bonds_made": "1 Ga–O"}, "saddle": {"its_unstable_mode_moves_most": "O", "moving_O's_metals": "In at 1.98 Å (4 O), In at 2.02 Å (5 O)", "atoms_within_3.5_Å_of_the_moving_O_xyz": "O 0.00 0.00 0.00; In 1.44 -1.34 0.27; In -1.60 1.19 -0.33; Zn -1.80 -1.59 -1.55; Ga 1.78 1.58 1.58; O 2.28 -0.20 1.91; O -2.19 0.99 1.88; O -0.39 2.86 -1.06; O -2.56 0.03 -1.83; O 2.91 -0.83 -1.17; O 2.76 1.88 -0.09; O 1.44 1.42 -2.69; Ga 2.88 0.92 -1.66; O 0.49 1.74 2.96; Zn -2.07 -0.89 2.64", "imaginary_wavenumber_cm⁻¹": 174}, "end": {"metals_about_the_emptied_site": "In2Zn"}, "end_over_the_start_eV": {"r²SCAN": -0.02, "HSE06": 0.05, "DD-PBE0": 0.05, "HISS": 0.03, "HSE06, relaxed": 0.03}, "barrier_eV": {"r²SCAN": 0.41, "HSE06": 0.47, "DD-PBE0": 0.48, "HISS": 0.52, "HSE06, relaxed": 0.47}, "barrier's_range_across_methods": {"eV": 0.11, "percent_of_their_mean": 24}, "zero-point_change_eV": -0.02, "rates": {"100 °C": {"prefactor_THz": 14.0, "log10_of_the_rate_per_second": {"r²SCAN": 7.7, "HSE06": 6.7, "DD-PBE0": 6.6, "HISS": 6.1, "HSE06, relaxed": 6.7}, "range_in_decades": 1.5}, "250 °C": {"prefactor_THz": 13.0, "log10_of_the_rate_per_second": {"r²SCAN": 9.2, "HSE06": 8.6, "DD-PBE0": 8.5, "HISS": 8.1, "HSE06, relaxed": 8.5}, "range_in_decades": 1.1}, "400 °C": {"prefactor_THz": 13.0, "log10_of_the_rate_per_second": {"r²SCAN": 10.1, "HSE06": 9.6, "DD-PBE0": 9.5, "HISS": 9.2, "HSE06, relaxed": 9.6}, "range_in_decades": 0.9}}}, {"hop": "the vacancy moves", "saddles_on_the_way": 3, "at_the_highest": "a rearrangement on the way", "film's_change": {"furthest_move": "O by 2.29 Å", "move_over_0.5_Å": "5 O, 1 Ga, 2 Zn and 1 In", "bonds_broken": "1 In–O, 4 Ga–O and 2 Zn–O", "bonds_made": "3 In–O, 1 Ga–O and 2 Zn–O"}, "saddle": {"its_unstable_mode_moves_most": "Ga", "moving_O's_metals": "Ga at 1.89 Å (4 O), In at 2.14 Å (5 O), In at 2.28 Å (5 O)", "atoms_within_3.5_Å_of_the_moving_O_xyz": "O 0.00 0.00 0.00; Ga 0.63 0.61 1.68; In 0.05 -2.07 0.56; In -2.22 0.16 -0.50; Ga 1.58 -0.35 -1.74; O 0.25 0.40 -2.66; O -2.05 -1.65 0.66; O 1.80 -1.87 -0.83; O 1.25 -1.11 2.15; O -1.47 2.06 -1.16; O 1.38 2.19 1.18; O -0.40 1.02 3.15", "imaginary_wavenumber_cm⁻¹": 90}, "end": {"metals_about_the_emptied_site": "Ga3"}, "end_over_the_start_eV": {"r²SCAN": 0.19, "HSE06": 0.23, "DD-PBE0": 0.2, "HISS": 0.06}, "barrier_eV": {"r²SCAN": 0.95, "HSE06": 1.06, "DD-PBE0": 1.05, "HISS": 0.99, "HSE06, relaxed": 1.06}, "barrier's_range_across_methods": {"eV": 0.11, "percent_of_their_mean": 10}, "zero-point_change_eV": 0.02, "other_saddles_that_slow_it": [{"over_r²SCAN's_highest_eV": {"r²SCAN": -0.14, "HSE06": -0.32, "DD-PBE0": -0.35, "HISS": -0.46}, "imaginary_wavenumber_cm⁻¹": 62, "zero-point_change_eV": 0.05, "prefactor_THz": {"100 °C": 3.9, "250 °C": 5.5, "400 °C": 6.3}}], "rates": {"100 °C": {"prefactor_THz": 21.0, "log10_of_the_rate_per_second": {"r²SCAN": 0.4, "HSE06": -1.0, "DD-PBE0": -0.9, "HISS": -0.1, "HSE06, relaxed": -1.0}, "range_in_decades": 1.4}, "250 °C": {"prefactor_THz": 25.0, "log10_of_the_rate_per_second": {"r²SCAN": 4.1, "HSE06": 3.2, "DD-PBE0": 3.3, "HISS": 3.8, "HSE06, relaxed": 3.2}, "range_in_decades": 0.9}, "400 °C": {"prefactor_THz": 27.0, "log10_of_the_rate_per_second": {"r²SCAN": 6.2, "HSE06": 5.5, "DD-PBE0": 5.6, "HISS": 6.0, "HSE06, relaxed": 5.5}, "range_in_decades": 0.7}}, "notes": ["At the end, relaxing in HSE06 led to another structure, with a move of 0.9 Å, so that has no value.", "Its rates count the other saddle given too, while the barrier and the prefactor beside them are those of r²SCAN's highest alone. A height over it is from single points at both saddles, as the search left them, with spin tested only at a narrow gap. Relaxed HSE06 takes HSE06's."]}]}, {"charge": "0", "start": {"vacant_O_site_in_the_perfect_film": {"its_metals_(and_how_many_O_each_has)": "Ga at 1.85 Å (5 O), Ga at 1.92 Å (5 O), In at 2.16 Å (5 O), Zn at 2.39 Å (5 O)", "Bader_charge_e": -1.32, "electron's_potential_energy_over_the_mean_at_O_eV": 0.17}, "trapped_electrons": {"of_the_highest_filled_level": "Ga with 4 O has 18% (and gains 0.55 e), In with 3 O has 17% (and gains 0.63 e)", "closest_of_those_metals": "Ga–In at 2.74 Å, against 3.76 in the perfect film"}}, "search": "13 relaxations at neighbouring places, 13 NEBs and 13 saddles", "ionising": "It can give electrons to the conduction band. In r²SCAN the lowest such way found has its top 0.26 eV over the start. That is only an upper bound, and has no rate, since the band lies well over its true edge at this k-point.", "hops": "None with a converged saddle and its electrons trapped all the way was found within about 3.5 eV, which doesn't show that there is none."}], "note_on_the_runs": "A run of rough relaxations has up to four, with the time of all and the steps of the longest.", "run_times": ["rough r²SCAN relaxations of a search, in our DFT code, 20 runs (167 atoms): 47 to 651 s each on 8 vCPUs (AMD EPYC, Intel Xeon).", "rough r²SCAN bands, with their saddles and descents, in our DFT code, 117 runs (167 atoms): 127 to 1,829 s each on 8 vCPUs (AMD EPYC, Intel Xeon).", "r²SCAN saddle search and single point, in our DFT code, 4 runs (167 atoms): 278 to 482 s each on 8 vCPUs (AMD EPYC, Intel Xeon).", "single points in HSE06, DD-PBE0, HISS, with the search for lower states, in our DFT code, 6 runs (167 atoms): 37 to 55 s each on one H200.", "HSE06 saddle search and single point, in our DFT code, 3 runs (167 atoms): 28 to 32 s each on one H200.", "r²SCAN relaxation and single point, in our DFT code, 3 runs (167 atoms): 188 to 272 s each on 8 vCPUs (AMD EPYC).", "HSE06 relaxation and single point, in our DFT code, 3 runs (167 atoms): 21 to 31 s each on one H200.", "the whole cell's rough r²SCAN force constants, by finite differences, in our DFT code, 2 runs (167 atoms): 194 to 216 s each on one H100.", "the whole cell's rough r²SCAN force constants, by finite differences, in our DFT code, 3 runs (167 atoms): 171 to 184 s each on one H200.", "single points in r²SCAN, HSE06, DD-PBE0, HISS, with the search for lower states, in our DFT code, 2 runs (167 atoms): 42 to 99 s each on one H100."]}